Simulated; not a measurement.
{"formula": "Ca7Al10", "space_group": "R-3m", "property": "plasma frequency and Fermi velocity", "method": {"name": "r²SCAN", "program": "The DFT code and BoltzTraP2 26.3.1", "known_error": "In our tests on 28 metals, its plasma frequencies missed the measured ones by 13% in the median and were mostly too high, most of all in the magnets Fe and FeSn, at 1.7 and 2.6 times the measured."}, "notes": ["BoltzTraP2 interpolated the bands from 160 irreducible k-points. The sums over the Fermi surface are at 300 K, without spin–orbit coupling. The plasma frequency is Drude's, unscreened. All electrons are taken to have one mean free path λ, which isn't calculated. Correlations that make electrons heavier are left out."], "values": {"plasma_frequency_eV": 2.64, "rms_fermi_velocity_1e5_m_per_s": 4.71, "resistivity_times_mean_free_path_1e-16_ohm_m2": 35.1, "lowest_plasma_frequency_eV": 2.44, "highest_plasma_frequency_eV": 2.74, "resistivity_times_mean_free_path_along_best_axis_1e-16_ohm_m2": 33.2, "resistivity_times_mean_free_path_along_worst_axis_1e-16_ohm_m2": 39.5}, "structure": {"cell": {"a": 5.592, "c": 45.931}, "sites": [["Ca", "3a", 0, 0, 0], ["Ca", "6c", 0, 0, 0.142], ["Ca", "6c", 0, 0, 0.3716], ["Ca", "6c", 0, 0, 0.4475], ["Al", "6c", 0, 0, 0.2101], ["Al", "6c", 0, 0, 0.3043], ["Al", "18h", 0.1632, 0.8368, 0.9241]], "relaxed_in": "r²SCAN", "starting_structure": "a guess, made by putting other elements into another crystal's structure, and relaxing or resizing it with learned potentials"}, "ground_state": {"method": "r²SCAN", "program": "dft", "energy_above_hull_meV_per_atom": 8, "magnetic_order": "none"}, "notes_on_the_results": {"notes": ["The plasma frequency is 2.74 eV in the ab plane and 2.44 along c, with a root mean square of 2.64. On their own k-mesh, these sums have 0.29 states per eV and atom at the Fermi level.", "The resistivity times λ is 33.2 × 10⁻¹⁶ Ω m² in the ab plane and 39.5 along c, with a harmonic mean of 35.1."]}, "run_times": {"this_property": ["r²SCAN single point with band energies, 5 runs (17 atoms, 98 k-points): from 9 s (bands at 24 k-points) to 26 s (bands at 320 k-points) on 16 vCPUs (AMD EPYC), summing to 89 s.", "BoltzTraP2, band interpolation and Boltzmann transport, 3 runs (17 atoms, 7 bands): from 3 s (24 irreducible k-points) to 3 s (160 irreducible k-points) on 4 vCPUs (AMD EPYC), summing to 9 s.", "Together these used 24 vCPU-minutes."]}}